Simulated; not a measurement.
{"property": "segregation of a dopant, solute or vacancy to a planar fault", "host": "Mo", "host_structure": "bcc", "fault": "coherent twin boundary on (1 1 2)", "guest": "Au on a site of Mo", "series": ["Guests on sites of Mo at the coherent twin boundary on (1 1 2) in bcc Mo"], "definition": "A segregation energy is that of the cell with the guest at a site, less that with it at the reference, 9.0 Å from the fault's middle. A negative one means that the fault binds the guest. The crystal is mirrored across the boundary.", "method": "r²SCAN in our DFT code, with plane waves and PAW, in a fixed periodic cell of 168 sites, in which the faults lie 18 Å apart and the guest 8.9 Å from its images. The learned potential PET-MAD, which knows no charge, relaxed 15 starts, with the guest or its neighbours pushed off each site. r²SCAN relaxed every atom, from each ideal site, keeping each start's symmetry, with each grain's centre held sideways, and also the joint centre of the two twin planes. The plane waves faded out smoothly about a cutoff of 450 eV, with Gaussian smearing of 0.2 eV, and energies are taken to zero width. It was relaxed on 4×4×1 k-points, and its energy is on 7×7×2. Our DFT code's search for lower electronic states ran on each final structure, on the coarser mesh, and included magnetic ones. PBEsol and RPBE repeated the main sites as single points on r²SCAN's structures, at 330 and 330 eV. The structures were scaled by 0.993 for PBEsol and 1.008 for RPBE, which brings the pure host to that functional's own volume. There is no spin–orbit coupling, and no vibration or temperature. Neighbours are listed out to 3.33 Å, or to 1.22 times the nearest one's distance if that is more.", "known_errors": "These segregation energies haven't been checked against measurements. Wider or longer cells, or denser k-meshes, moved the energies of ten substitutional solutes in nonmagnetic elemental metals by 0.005 eV (5%) on average, and at most by 0.02. Larger cells weren't tried in compounds. A search with three times the starts and no symmetry changed one of 13 cases drawn at random, none of them an interstitial, by over 0.01 eV. That was Ni in TiN, by 0.06, which can leave its site in several directions. A metal's expansion is an estimate, corrected by the finer mesh's stress and a guessed stiffness, and can differ by 0.05 Å from its relaxed structure's.", "segregation_energy_on_the_site_nearest_the_fault's_middle_eV": {"r2SCAN": -0.49, "PBEsol": -0.469, "RPBE": -0.446}, "agreement": "The methods agree on the sign. They span 0.044, or 9% of their mean size.", "lowest_site_near_the_fault": {"height_ang": -1.36, "segregation_energy_eV": {"r2SCAN": -0.548, "PBEsol": -0.53, "RPBE": -0.503}}, "sites": [{"height_ang": 0.0, "segregation_energy_eV": {"r2SCAN": -0.49, "PBEsol": -0.469, "RPBE": -0.446}, "r2SCAN": {"without_the_guest": {"neighbours_ang": "2 Mo at 2.729, 2 Mo at 2.762, 4 Mo at 2.767, 4 Mo at 3.171, 2 Mo at 3.186", "bader_charge_e": 0.0}, "neighbours_ang": "3 Mo at 2.788, 4 Mo at 2.826, 1 Mo at 2.889, 4 Mo at 3.090, 2 Mo at 3.216", "move_off_the_site_ang": 0.08, "bader_charge_e": -1.16, "segregation_on_the_coarser_mesh_eV": -0.488}}, {"height_ang": -1.36, "segregation_energy_eV": {"r2SCAN": -0.548, "PBEsol": -0.53, "RPBE": -0.503}, "r2SCAN": {"without_the_guest": {"neighbours_ang": "1 Mo at 2.698, 3 Mo at 2.711, 2 Mo at 2.729, 2 Mo at 2.767, 1 Mo at 3.130, 2 Mo at 3.143, 2 Mo at 3.171", "bader_charge_e": -0.02}, "neighbours_ang": "1 Mo at 2.714, 2 Mo at 2.756, 1 Mo at 2.780, 1 Mo at 2.791, 1 Mo at 2.820, 2 Mo at 2.843, 1 Mo at 3.061, 4 Mo at 3.109", "move_off_the_site_ang": 0.05, "bader_charge_e": -1.15, "segregation_on_the_coarser_mesh_eV": -0.561}}, {"height_ang": -2.61, "segregation_energy_eV": {"r2SCAN": -0.08}, "r2SCAN": {"without_the_guest": {"neighbours_ang": "2 Mo at 2.711, 1 Mo at 2.719, 2 Mo at 2.729, 2 Mo at 2.734, 1 Mo at 2.762, 4 Mo at 3.143, 1 Mo at 3.150, 1 Mo at 3.186", "bader_charge_e": 0.01}, "neighbours_ang": "1 Mo at 2.773, 2 Mo at 2.784, 3 Mo at 2.804, 1 Mo at 2.812, 1 Mo at 2.821, 2 Mo at 3.062, 3 Mo at 3.121, 1 Mo at 3.184", "move_off_the_site_ang": 0.03, "bader_charge_e": -1.15, "segregation_on_the_coarser_mesh_eV": -0.1}}, {"height_ang": -7.75, "segregation_energy_eV": {"r2SCAN": 0.013}, "r2SCAN": {"without_the_guest": {"neighbours_ang": "7 Mo at 2.728, 1 Mo at 2.735, 6 Mo at 3.150", "bader_charge_e": 0.0}, "neighbours_ang": "8 Mo at 2.800, 4 Mo at 3.105, 2 Mo at 3.109", "move_off_the_site_ang": 0.01, "bader_charge_e": -1.15, "segregation_on_the_coarser_mesh_eV": 0.001}}, {"height_ang": -9.04, "role": "the reference", "stands_at_eV": 0.0, "r2SCAN": {"without_the_guest": {"neighbours_ang": "8 Mo at 2.728, 6 Mo at 3.150", "bader_charge_e": 0.0}, "neighbours_ang": "8 Mo at 2.799, 4 Mo at 3.103, 2 Mo at 3.112", "move_off_the_site_ang": 0.0, "bader_charge_e": -1.15}}], "relaxation_volume_at_the_reference_from_the_cell's_pressure_r2SCAN_ang3": 1.6, "clean_fault_r2SCAN": {"energy_mJ_per_m2": 637, "expansion_along_the_normal_ang": 0.07, "volume_for_each_site_ang3": 15.7}, "perfect_crystal_r2SCAN": {"space_group": "Im-3m (229)", "unstrained_cell_to_which_the_indices_refer": {"a_ang": 3.151, "b_ang": 3.151, "c_ang": 3.151, "alpha": 90.0, "beta": 90.0, "gamma": 90.0}, "bulk_modulus_at_fixed_shape_and_sites_GPa": 272}, "structures_r2SCAN": {"about": "The atoms are those nearest the guest, in Å from it, with z along the fault's normal.", "cell_ang": [[0.0, -8.912, 0.0], [8.186, 4.456, 0.0], [0.0, 0.0, 36.151]], "at_a_height_of_0.0_ang": ["Au 0.000 0.000 0.000", "Mo -0.816 0.000 -2.666", "Mo -0.816 0.000 2.666", "Mo -2.789 0.000 0.000", "Mo 1.035 -2.251 -1.360", "Mo 1.035 -2.251 1.360", "Mo 1.035 2.251 -1.360", "Mo 1.035 2.251 1.360", "Mo 2.889 0.000 0.000", "Mo -1.699 2.205 -1.341", "Mo -1.699 2.205 1.341", "Mo -1.699 -2.205 -1.341", "Mo -1.699 -2.205 1.341", "Mo 1.897 0.000 -2.597", "Mo 1.897 0.000 2.597", "Mo -3.552 0.000 -2.607", "Mo -3.552 0.000 2.607", "Mo 0.103 4.456 0.000", "Mo 0.104 -2.230 -3.908", "Mo 0.104 -2.230 3.908", "Mo 0.104 2.230 -3.908", "Mo 0.104 2.230 3.908", "Mo 3.745 -2.219 -1.366", "Mo 3.745 -2.219 1.366", "Mo 3.745 2.219 -1.366", "Mo 3.745 2.219 1.366"], "at_the_reference": ["Au 0.000 0.000 0.000", "Mo 2.798 0.000 -0.003", "Mo -2.798 0.000 0.003", "Mo -0.923 0.000 -2.642", "Mo 0.923 0.000 2.642", "Mo -0.935 2.286 1.318", "Mo 0.935 2.286 -1.318", "Mo -0.935 -2.286 1.318", "Mo 0.935 -2.286 -1.318", "Mo -1.794 2.192 -1.267", "Mo 1.794 2.192 1.267", "Mo -1.794 -2.192 -1.267", "Mo 1.794 -2.192 1.267", "Mo -1.796 0.000 2.541", "Mo 1.796 0.000 -2.541", "Mo 0.000 -4.456 0.000", "Mo -3.642 -2.227 1.291", "Mo 3.642 2.227 -1.291", "Mo -3.642 2.227 1.291", "Mo 3.642 -2.227 -1.291", "Mo 3.645 0.000 2.574", "Mo -3.645 0.000 -2.574", "Mo 0.003 2.232 3.873", "Mo -0.003 2.232 -3.873", "Mo 0.003 -2.232 3.873", "Mo -0.003 -2.232 -3.873"]}, "notes_on_the_results": {"doubts": ["r²SCAN in VASP gave no result, as its run crashed, or ran out of time or memory."]}, "run_times": ["r²SCAN relaxation of the perfect crystal, in our DFT code (1 atoms): 13 s on 8 vCPUs (AMD EPYC).", "a search of a boundary's structures on the learned potential PET-MAD (28 atoms): 36 s on 16 vCPUs (Intel Xeon).", "r²SCAN relaxation of a fault, with single points of it and of the perfect crystal, in our DFT code, in which at least one calculation stopped for want of memory (28 atoms): 1,728 s on 16 vCPUs (AMD EPYC).", "a search of a guest's sites and forms on the learned potential PET-MAD (168 atoms): 56 s on 16 vCPUs (AMD EPYC).", "r²SCAN runs of the wide cell without a guest, in our DFT code, 2 runs (168 atoms): 205 to 1,948 s each on 16 vCPUs (AMD EPYC).", "r²SCAN relaxation and single point of a guest at one site, in our DFT code, 5 runs (168 atoms): 2,059 to 3,060 s each on 32 vCPUs (AMD EPYC).", "PBEsol search for the perfect crystal's volume, in our DFT code (1 atoms): 5 s on 8 vCPUs (AMD EPYC).", "PBEsol single points on r²SCAN's structures, in our DFT code, 3 runs (168 atoms): 1,153 to 1,561 s each on 16 vCPUs (AMD EPYC, Intel Xeon).", "RPBE search for the perfect crystal's volume, in our DFT code (1 atoms): 6 s on 8 vCPUs (AMD EPYC).", "RPBE single points on r²SCAN's structures, in our DFT code, 3 runs (168 atoms): 1,025 to 1,467 s each on 16 vCPUs (AMD EPYC)."]}